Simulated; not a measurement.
{"formula": "CrNb2Te6", "space_group": "P-1", "property": "orbital make-up of the electronic states", "method": {"name": "r²SCAN+rVV10, with Löwdin's projections of the states", "program": "our DFT code", "known_error": "In our tests on 61 crystals, our DFT code and VASP agreed within 0.05 eV on a centre and 1 point on a share nine times in ten, but another choice of orbitals often changes a share by 10 to 60% of itself, and typically moves a centre by 0.1 eV, or by 0.3 for an early metal's d and 0.7 for a metal's p."}, "notes": ["Our DFT code projects the states on free atoms' orbitals, made orthogonal by Löwdin's method, and our own script averages over energy, so counts and shares are approximate.", "A shell's centre is the mean energy of the middle 80% of its filled states, over all its element's atoms, and its marks are the means around their 10% and 90% points. Its count includes its share of the bonds, so a formally empty shell has one too.", "Energies are from the Fermi level, and states are counted down to −17 eV. A shell may have gaps between its marks, so its centre is a mean and needn't be a level. Weight in a distant band can pull a mark far out, and the centre too.", "Densities of states are of both spins, and are converged to about 5%, except beside narrow peaks and in dips. Those at the Fermi level are averaged over about 0.1 eV, so beside a steep edge they take in its tail.", "The rest of the states lies in shells that aren't named, such as most elements' outer s, or in no orbital, as between the atoms. Most metals' empty p shells aren't projected on, so their neighbours' counts and shares take in part of that weight.", "These states are calculated without spin–orbit coupling, which would split Te 5p.", "The remaining notes are on the crystal's structure and ground state.", "r²SCAN+rVV10 can give a metal moments that are too large, or that the real one lacks, and can choose the wrong order."], "caution": "The crystal's structure or ground state is in some doubt; see the notes after the results.", "structure": {"cell": {"a": 7.366, "b": 8.228, "c": 8.947, "alpha": 110.06, "beta": 102.14, "gamma": 90.03}, "sites": [["Cr", "2i", 0.249, 0.006, 0.0075], ["Nb", "2i", 0.1017, 0.3491, 0.3477], ["Nb", "2i", 0.4079, 0.6519, 0.6538], ["Te", "2i", 0.0019, 0.7568, 0.9989], ["Te", "2i", 0.1666, 0.4087, 0.6784], ["Te", "2i", 0.1678, 0.918, 0.6765], ["Te", "2i", 0.3307, 0.5922, 0.3179], ["Te", "2i", 0.3338, 0.0837, 0.3365], ["Te", "2i", 0.4957, 0.7607, 0.0002]], "relaxed_in": "r²SCAN+rVV10", "starting_structure": "a guess, made by putting other elements into a known structure and scaling its cell"}, "values": {"filled_shells": {"Nb 4d": {"electrons_per_atom": 4.3, "centre_eV": -2.53, "lower_mark_eV": null, "upper_mark_eV": -0.5}, "Cr 3d": {"electrons_per_atom": 5.0, "centre_eV": -1.99, "lower_mark_eV": -4.2, "upper_mark_eV": -0.8}, "Te 5s": {"electrons_per_atom": 1.8, "centre_eV": -11.16, "lower_mark_eV": -12.0, "upper_mark_eV": -7.5}, "Te 5p": {"electrons_per_atom": 4.2, "centre_eV": -2.79, "lower_mark_eV": -4.7, "upper_mark_eV": -0.9}}, "states_at_the_fermi_level_per_eV_per_atom": 0.37, "mean_states_per_eV_per_atom_in_ranges_from_the_fermi_level": {"−1.5 to 0 eV": 0.7, "−0.3 to 0 eV": 0.44, "0 to 0.3 eV": 0.43, "0 to 1.5 eV": 0.48}, "shares_at_the_fermi_level_percent": {"Nb 4d": 51, "Te 5p": 39, "Cr 3d": 6, "Te 5s": 1, "the rest": 3}, "states_at_the_fermi_level_per_eV_per_atom_of_its_element": {"Nb 4d": 0.85, "Cr 3d": 0.19, "Te 5s": 0.005, "Te 5p": 0.21}}, "ground_state": {"method": "r²SCAN+rVV10", "program": "our DFT code", "energy_above_hull_meV_per_atom": 49, "magnetic_order": "antiferromagnetic"}, "notes_on_the_results": {"notes": ["Part of Nb 4d lies far down, among the s bands, which pull its lower mark down to −6.8 eV, so that isn't given as a value.", "Within 1.5 eV of the Fermi level the density of states, per eV and atom and averaged over about 0.1 eV, is highest (1.00) at the lower end of that range. Within 1.5 eV of the Fermi level it is lowest (0.25) at +0.80 eV.", "The remaining notes are on the crystal's structure and ground state.", "The crystal's relaxation began in space group C2/m with 9 atoms in the primitive cell, and didn't keep that symmetry.", "Against the structure on which the magnetic orders were first compared, the lowest one's relaxation strains the crystal by up to 1.0% and shifts atoms by up to 0.12 Å."]}, "run_times": {"this_property": ["Our DFT code, r²SCAN+rVV10 single point with density of states (36 atoms, 75 k-points, 360-point k-mesh for the density of states, spin-polarised): 18 min on 16 vCPUs (AMD EPYC)."]}}